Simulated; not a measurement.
{"material": "amorphous Si₆₈Mg₃₂ oxynitride with 18% N", "family": "silicate, aluminate and oxynitride glasses", "design": {"Al": 0, "Mg": 32, "Sr": 0, "La": 0, "Y": 0, "Sc": 0, "Ta": 0, "Ti": 0, "nitrogen": 18}, "nominal_atomic_percent": {"Si": 26.76, "Mg": 12.59, "O": 49.73, "N": 10.92}, "method": "One small cell of this glass, which a learned potential quenched from the melt. r²SCAN in the DFT code relaxed the atoms without spin, in a cell whose volume the potential had set, and HSE06 was run on the result. A gap lies between a cell's highest filled and lowest empty levels at Γ, so tail and defect states count. The formation energy is from the elements' crystals and O₂ and N₂ molecules, with no correction. The quench is many orders of magnitude faster than any real melt's, and the glass has no hydrogen or pores, so a deposited film may be denser or lighter. This composition may crystallise, unmix or lose nitrogen when it is really melted.", "check_against_measurements": "None of these values has been checked against measurements.", "atoms_in_the_cell": {"Mg": 10, "N": 10, "O": 39, "Si": 22}, "shows_crystalline_order": false, "formation_energy_ev_per_atom": -2.487, "r2scan_gap_ev": 3.41, "hse06_gap_ev": 4.351, "relaxation": {"converged": true, "steps": 8, "energy_change_ev": -0.152, "largest_force_left_ev_per_angstrom": 0.023}, "structure_from_the_learned_potential": {"cubic_cell_side_angstrom": 10.117, "positions_angstrom": {"Mg": [[9.145, 9.924, 4.342], [6.193, 9.387, 3.699], [7.611, 0.682, 8.982], [9.619, 5.203, 1.854], [1.351, 1.663, 9.551], [1.593, 0.417, 6.379], [7.207, 8.013, 0.687], [8.612, 3.254, 9.617], [10.021, 2.408, 4.051], [7.318, 1.949, 2.089]], "N": [[2.296, 6.789, 4.411], [0.596, 2.382, 6.03], [2.603, 8.096, 9.488], [1.773, 1.506, 3.067], [6.448, 4.765, 9.667], [2.668, 9.615, 4.943], [1.697, 3.328, 8.397], [3.857, 6.612, 1.604], [3.136, 4.265, 3.043], [8.26, 1.777, 5.101]], "O": [[6.191, 1.252, 3.623], [5.697, 1.206, 6.267], [7.645, 9.298, 7.812], [4.64, 8.072, 4.077], [8.864, 7.278, 6.359], [7.682, 6.918, 8.718], [7.819, 8.495, 4.244], [3.594, 7.813, 6.735], [1.171, 6.849, 1.769], [2.338, 5.507, 9.914], [4.398, 3.709, 0.733], [2.451, 4.317, 5.807], [9.768, 0.018, 6.234], [0.516, 3.887, 2.956], [9.033, 0.83, 2.552], [4.886, 2.486, 8.468], [5.118, 7.251, 8.792], [1.509, 0.143, 8.362], [1.843, 3.11, 0.829], [10.022, 8.084, 8.606], [7.923, 6.36, 1.392], [0.647, 9.561, 0.62], [8.514, 2.082, 7.874], [9.659, 6.647, 3.844], [9.593, 1.646, 0.118], [3.121, 1.834, 6.726], [5.762, 8.633, 1.884], [6.657, 2.113, 0.133], [9.977, 4.627, 10.049], [8.003, 3.793, 1.632], [4.576, 5.561, 4.95], [3.122, 9.183, 2.284], [8.094, 9.687, 0.506], [6.16, 3.523, 5.161], [7.263, 5.897, 4.773], [4.369, 9.915, 8.123], [5.81, 5.032, 2.352], [0.736, 8.956, 3.371], [6.101, 5.398, 7.077]], "Si": [[8.578, 8.019, 7.8], [2.465, 6.866, 0.629], [6.589, 1.956, 5.071], [1.893, 3.1, 2.5], [1.394, 4.227, 9.731], [6.278, 6.086, 8.518], [3.287, 8.085, 5.136], [3.921, 8.298, 8.277], [1.921, 3.094, 6.772], [3.038, 5.169, 4.552], [2.152, 10.021, 3.385], [6.027, 5.093, 5.472], [4.255, 4.895, 1.9], [9.425, 0.325, 1.045], [1.12, 8.971, 9.241], [5.535, 3.227, 9.77], [0.991, 7.315, 3.388], [4.338, 8.071, 2.393], [9.252, 1.603, 6.488], [4.521, 1.294, 7.395], [8.366, 7.08, 4.82], [7.021, 5.04, 1.255]]}}, "structure_relaxed_by_dft": {"cubic_cell_side_angstrom": 10.117, "positions_angstrom": {"Mg": [[9.139, 9.95, 4.33], [6.196, 9.411, 3.75], [7.547, 0.66, 8.904], [9.634, 5.203, 1.825], [1.344, 1.659, 9.548], [1.57, 0.42, 6.396], [7.203, 8.015, 0.707], [8.657, 3.233, 9.598], [10.03, 2.528, 4.147], [7.32, 1.946, 2.095]], "N": [[2.313, 6.794, 4.4], [0.597, 2.375, 6.075], [2.584, 8.084, 9.492], [1.744, 1.511, 3.111], [6.453, 4.763, 9.663], [2.688, 9.63, 4.987], [1.732, 3.346, 8.403], [3.881, 6.628, 1.621], [3.134, 4.26, 3.02], [8.273, 1.794, 5.084]], "O": [[6.171, 1.282, 3.625], [5.715, 1.188, 6.255], [7.599, 9.282, 7.727], [4.659, 8.081, 4.122], [8.838, 7.238, 6.362], [7.675, 6.94, 8.741], [7.827, 8.502, 4.262], [3.582, 7.787, 6.756], [1.18, 6.872, 1.781], [2.378, 5.486, 9.998], [4.388, 3.709, 0.693], [2.45, 4.301, 5.767], [9.758, 0.013, 6.22], [0.522, 3.903, 2.952], [8.945, 0.724, 2.505], [4.923, 2.477, 8.439], [5.121, 7.267, 8.819], [1.514, 0.133, 8.373], [1.844, 3.07, 0.836], [9.999, 8.12, 8.564], [7.928, 6.351, 1.384], [0.605, 9.526, 0.608], [8.505, 2.048, 7.878], [9.667, 6.652, 3.841], [9.605, 1.646, 0.142], [3.125, 1.837, 6.714], [5.774, 8.635, 1.931], [6.645, 2.116, 0.139], [10.011, 4.623, 10.06], [8.018, 3.791, 1.634], [4.579, 5.556, 4.93], [3.137, 9.176, 2.326], [8.075, 9.667, 0.373], [6.158, 3.533, 5.2], [7.252, 5.908, 4.731], [4.366, 9.911, 8.108], [5.813, 5.012, 2.319], [0.757, 8.966, 3.414], [6.106, 5.469, 7.054]], "Si": [[8.553, 8.03, 7.775], [2.483, 6.879, 0.658], [6.603, 1.968, 5.065], [1.878, 3.082, 2.499], [1.424, 4.217, 9.747], [6.293, 6.1, 8.521], [3.288, 8.094, 5.16], [3.915, 8.292, 8.287], [1.923, 3.102, 6.776], [3.042, 5.162, 4.534], [2.169, 10.04, 3.427], [6.035, 5.107, 5.462], [4.252, 4.886, 1.875], [9.375, 0.297, 0.992], [1.095, 8.966, 9.237], [5.542, 3.22, 9.748], [0.998, 7.332, 3.398], [4.356, 8.071, 2.447], [9.247, 1.586, 6.492], [4.518, 1.297, 7.358], [8.365, 7.086, 4.819], [7.041, 5.025, 1.247]]}}, "run_times": ["a learned potential's quench at 7 K/ps in LAMMPS, 4 melts to a run, 4 runs (399 to 404 atoms): 3,985 to 4,316 s each on 4 vCPUs (AMD EPYC).", "a learned potential's quench of 6 small cells in LAMMPS (79 atoms): 214 s on 4 vCPUs (AMD EPYC).", "r²SCAN relaxation, 6 runs (79 to 81 atoms): 22 to 37 s each on 16 vCPUs (AMD EPYC).", "r²SCAN single point, 6 runs (79 to 81 atoms): 5 to 11 s each on 16 vCPUs (AMD EPYC).", "HSE06 single point, 6 runs (79 to 81 atoms): 14 to 31 s each on 16 vCPUs (AMD EPYC, Intel Xeon)."]}